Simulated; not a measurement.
{"property": "nucleation of a metal on a surface: a small cluster, flat against heaped", "metal": "Mg", "atoms": 3, "substrate": "bare β-Si₃N₄(0001)", "series": ["Mg clusters on bare β-Si₃N₄(0001), by the number of atoms", "Clusters of 3 atoms on bare β-Si₃N₄(0001), by the metal", "Clusters of 3 Mg atoms, by the substrate"], "slab": "The slab was cut from the bulk crystal, with five atomic planes. Its lowest layers are held at the bulk's places, and their cut bonds are capped with H. Its top was annealed with the learned potential PET-MAD-S 1.6, and r²SCAN+rVV10 then chose among several forms. Its cell has 123 atoms. This is the cleaved face, whose threefold Si and twofold N atoms have states in the gap. The crystal's own narrow channels run straight through the slab, to its held back. So a structure in which the slab's atoms have moved far can count some of that gain as binding.", "method": "Plane-wave PAW DFT, with a dipole correction, a 2×2 k-mesh and 0.03 eV of Gaussian smearing, from which the energies are extrapolated to none. r²SCAN+rVV10 (cutoff 510 eV) chose the structures. PBEsol (510 eV) and rev-vdW-DF2 (510 eV) relaxed those again wherever they give a value, with no wider search. All are on r²SCAN+rVV10's lattice. In the DFT code each final energy had a search for lower electronic states with collinear spins, which doesn't try every magnetic order. There is no spin–orbit, zero-point or thermal term, and no vibrations were calculated. The free atom is in each method's lowest state, which needn't be the real atom's.", "search": "The learned potentials PET-MAD-S v1.6.0 and PET-OMat-S v1.0.0 (with D3) and a third one relaxed 474 random, grown and altered starts, some of them as deep as the lone adatom, and any that split or came within 4.3 Å of its periodic image was dropped. r²SCAN+rVV10 at 450 eV on a 1×1 k-mesh shifted off Γ began to relax 24 of their low structures, and went on with 7, of which 2 had the full settings. A potential also chose some of the relaxations' steps, but every structure here ends on DFT's own forces (at most 0.06 eV/Å, or 0.08 in the other relaxed methods). The lone adatom was relaxed from a structure that another search had found.", "definitions": "A cluster is heaped if an atom sits on top of others, or stands over 1.2 Å above one and clearly further from the slab, so an upright one counts. Any other is called flat, and can be tilted, puckered or even three-dimensional. Either may be a saddle. One under which a bond of the slab has parted counts apart, as reacted. Reactions, alloying and defects weren't searched for. But for their difference, the energies are of the lower of flat and heaped, and a positive binding is a gain.", "known_errors": "This method missed our own marks against measurements. In r²SCAN+rVV10, dimers' binding on metals had a median error of 47% (0.09 eV; always guessing the measured median gives 34%), too strong in 6 of 14, with the right sign in 10 of 11 changes over 0.1 eV. Lone atoms' binding, nearly all on metals, had a median error of 26% (0.53 eV; always guessing the measured median gives 15%), too strong in 21 of 26, with the right sign in 48 of 62 changes over 0.1 eV. Whether the flat cluster of six is the lower gave the observed wetting in 50 of 59 pairs, and wrongly said 'wets' in 9 and 'does not wet' in 0, while guessing that metals alone are wetted gets 50. No nitride, silica or passivated face was among these. A search of twice the effort from another seed, on 25 random pairs of this sort, ended over 0.1 eV lower for 8 of 129 structures and as much higher for 1 (by at most 1.2 eV, or 11% of that one's binding against free atoms). It found 6 forms that the first hadn't, and missed 3. With a denser mesh (and a metal one layer thicker) or a wider sheet, the binding per atom of 12 clusters of four against free atoms moved by at most 0.09 eV (2%). Heaped less flat moved by at most 0.11 eV (10% of its mean size), but for one case whose new search missed the lowest heap, by 2.0 eV.", "doubts": ["Some of these results are doubtful; see the notes after them."], "energies_eV": {"heaped less flat, for the whole cluster (positive if flat is lower)": {"r²SCAN+rVV10": 1.13, "PBEsol": 0.77, "rev-vdW-DF2": 0.74}, "binding per atom, against lone adatoms": {"r²SCAN+rVV10": -0.18, "PBEsol": 0.0, "rev-vdW-DF2": 0.06}, "binding of the last atom, against a lone adatom": {"r²SCAN+rVV10": -0.31, "PBEsol": -0.04, "rev-vdW-DF2": 0.02}, "energy per atom over the bulk metal": {"r²SCAN+rVV10": -1.63, "PBEsol": -1.44, "rev-vdW-DF2": -1.56}, "binding per atom, against free atoms": {"r²SCAN+rVV10": 3.44, "PBEsol": 3.15, "rev-vdW-DF2": 2.93}}, "agreement_on_the_sign": {"heaped less flat, for the whole cluster (positive if flat is lower)": "all 3 methods agree", "binding per atom, against lone adatoms": "the methods disagree"}, "structures_in_r²SCAN+rVV10": {"surface_cell_ang": [[13.16, 0.0], [-6.58, 11.4]], "flat": {"shape": "planar", "raised_atoms": 0, "distances_between_neighbours_ang": [3.5, 3.58], "each_atom's_nearest_in_the_slab_ang": ["N 2.08, N 2.24, N 2.32", "N 2.11, N 2.27, N 2.39", "N 2.13, N 2.25, N 2.33"], "heights_over_the_clean_slab's_highest_atom_but_H_ang": [0.11, 0.56, 0.54], "largest_move_of_a_slab_atom_but_H_ang": 0.43, "bader_charge_e": 4.99, "atoms'_Hirshfeld_moments_muB": [0.0, 0.0, 0.0], "moment_of_the_cell_muB": 0.0, "highest_filled_and_lowest_empty_level_on_the_mesh_from_the_vacuum_eV": [-4.34, -2.53], "binding_within_the_cluster_lifted_off_and_frozen_eV": 0.32, "binding_of_that_frozen_cluster_to_the_slab_eV": 10.0, "distance_to_its_periodic_image_ang": 7.6, "atoms_from_its_middle_ang": ["Mg -0.73 0.89 -0.29", "Mg 2.68 1.57 0.16", "Mg -1.95 -2.45 0.14"], "nearest_slab_atoms_ang": ["N -0.96 2.92 -0.67", "N 3.78 3.20 -0.60", "N -1.01 -4.21 -0.62", "N 1.28 -0.04 -0.65", "N -2.59 -0.45 -0.65", "N -2.95 -2.89 -1.93", "N 3.56 0.85 -1.95", "Si 0.74 3.06 -0.52", "Si -2.26 -1.27 -2.13", "Si 0.39 -1.50 -0.48", "Si 1.82 0.65 -2.14", "Si -3.45 1.04 -0.61", "N 1.24 2.27 -2.14", "N -0.54 -1.52 -2.10", "Si 4.27 2.46 -2.04", "Si -1.96 -4.35 -2.05", "N -3.05 1.88 -2.10", "Si -1.93 3.23 -2.02", "Si 0.60 -4.33 -0.87", "Si 3.20 4.79 -0.55"]}, "heaped": {"shape": "planar", "raised_atoms": 1, "distances_between_neighbours_ang": [3.11, 3.81], "each_atom's_nearest_in_the_slab_ang": ["N 2.19, N 2.35, N 2.37, N 2.48, N 2.50", "N 1.97", "N 2.16, N 2.18, N 2.44"], "heights_over_the_clean_slab's_highest_atom_but_H_ang": [-1.05, 1.37, 0.56], "largest_move_of_a_slab_atom_but_H_ang": 0.58, "bader_charge_e": 4.78, "atoms'_Hirshfeld_moments_muB": [0.0, 0.0, 0.0], "moment_of_the_cell_muB": 0.0, "highest_filled_and_lowest_empty_level_on_the_mesh_from_the_vacuum_eV": [-4.31, -2.65], "binding_within_the_cluster_lifted_off_and_frozen_eV": 0.29, "binding_of_that_frozen_cluster_to_the_slab_eV": 8.91, "distance_to_its_periodic_image_ang": 9.1, "atoms_from_its_middle_ang": ["Mg -0.82 0.40 -1.34", "Mg -1.77 -1.31 1.08", "Mg 2.59 0.91 0.26"], "nearest_slab_atoms_ang": ["N -2.72 -1.06 -0.63", "N 1.37 -0.65 -0.58", "N 3.73 2.60 -0.51", "N -0.98 2.45 -0.60", "N -2.93 1.26 -1.95", "N 1.12 1.58 -2.03", "N 3.59 0.28 -1.87", "N -0.58 -1.99 -1.97", "Si 0.65 2.44 -0.29", "Si 1.88 0.02 -2.06", "Si 0.34 -1.99 -0.34", "Si -1.98 2.75 -1.91", "Si -3.38 0.49 -0.25", "Si -2.36 -1.98 -1.99", "Si 4.30 1.87 -1.96", "N -1.04 2.67 -3.45", "N -2.77 -1.10 -3.46", "N 1.38 -0.77 -3.50", "Si 0.67 2.47 -3.44", "Si 2.99 4.05 -0.75", "Si -3.46 0.50 -3.41"]}}, "lone_adatom": {"binding_against_the_free_atom_eV": {"r²SCAN+rVV10": 3.62, "PBEsol": 3.15, "rev-vdW-DF2": 2.87}, "in_r²SCAN+rVV10": {"each_atom's_nearest_in_the_slab_ang": ["N 2.09, N 2.09, N 2.13"], "heights_over_the_clean_slab's_highest_atom_but_H_ang": [0.04], "largest_move_of_a_slab_atom_but_H_ang": 0.37, "bader_charge_e": 1.71, "atoms'_Hirshfeld_moments_muB": [0.1], "moment_of_the_cell_muB": 2.0, "highest_filled_and_lowest_empty_level_on_the_mesh_from_the_vacuum_eV": [-5.11, -3.42]}}, "free_atom's_unpaired_electrons": {"r²SCAN+rVV10": 0.0, "PBEsol": 0.0, "rev-vdW-DF2": 0.0, "HSE06+D3(BJ)": 0.0}, "bulk_metal_cohesive_energy_eV": {"r²SCAN+rVV10": 1.82, "PBEsol": 1.72, "rev-vdW-DF2": 1.37}, "clean_slab_in_r²SCAN+rVV10": {"band_edges_from_the_vacuum_on_a_3x3_mesh_through_Gamma_eV": [-6.19, -3.34]}, "other_runs": "Those of the lone adatom, the clean slab and the other references are in this pair's record of two atoms, and each smaller cluster's in its own.", "notes_on_the_results": {"doubts": ["An atom of the heaped cluster lies 1.1 Å below the slab's highest atom but H, and so in the surface or a hollow of it.", "The lone adatom is only metastable. A separate search found one that stretches or opens a bond of the surface, and is more strongly bound by 0.56 eV in r²SCAN+rVV10 (13% of its binding), 0.80 eV in PBEsol (20% of its binding) and 0.49 eV in rev-vdW-DF2 (15% of its binding)."]}, "run_times": ["relaxations with a learned potential, and not DFT, 4 runs (126 atoms): 1 to 15 s each on one shared H100.", "search for a cluster's structures on the learned potential PET-MAD-S v1.6.0 (126 atoms): 1,089 s on 8 vCPUs (Intel Xeon).", "search for a cluster's structures on the learned potential PET-OMat-S v1.0.0 (126 atoms): 544 s on 8 vCPUs (Intel Xeon).", "r²SCAN+rVV10 points of a first look at a cluster, in the DFT code, 5 runs (126 atoms): 12 to 24 s each on one H100.", "r²SCAN+rVV10 points of a first look at a cluster (first steps chosen on PET-OMat-S v1.0.0, corrected to them), in the DFT code, 11 runs (126 atoms): 19 to 57 s each on one H100.", "r²SCAN+rVV10 points of a first look at a cluster (first steps chosen on PET-MAD-S v1.6.0, corrected to them), in the DFT code, 8 runs (126 atoms): 21 to 46 s each on one H100.", "r²SCAN+rVV10 points that relax a cluster, in the DFT code, 2 runs (126 atoms): 10 to 14 s each on one H100.", "r²SCAN+rVV10 points that relax a cluster (first steps chosen on PET-OMat-S v1.0.0, corrected to them), in the DFT code, 2 runs (126 atoms): 23 to 24 s each on one H100.", "r²SCAN+rVV10 points that relax a cluster (first steps chosen on PET-MAD-S v1.6.0, corrected to them), in the DFT code, 2 runs (126 atoms): 28 to 34 s each on one H100.", "r²SCAN+rVV10 points that relax a cluster, with the search for lower states, in the DFT code, 2 runs (126 atoms): 27 to 28 s each on one H100.", "search for a cluster's structures at the lone adatom's depth, on the learned potential PET-MAD-S v1.6.0 (126 atoms): 167 s on 16 vCPUs (Intel Xeon).", "search for a cluster's structures at the lone adatom's depth, on the learned potential PET-OMat-S v1.0.0 (126 atoms): 178 s on 16 vCPUs (AMD EPYC).", "PBEsol points that relax a cluster, with the search for lower states, in the DFT code, 2 runs (126 atoms): 21 to 22 s each on one H100.", "rev-vdW-DF2 points that relax a cluster, with the search for lower states, in the DFT code, 2 runs (126 atoms): 23 to 26 s each on one H100.", "r²SCAN+rVV10 single points of a cluster lifted off its slab, with the search for lower states, in the DFT code, 2 runs (3 atoms): 11 to 15 s each on one H100."]}